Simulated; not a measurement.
{"material": "I4/mcm Fe₂B(001) on Pna2₁ ZnSiN₂(010)", "family": "metals on semiconductors and insulators", "design": {"substrate": "ZnSiN2", "film": "Fe2B", "fit": 1}, "method": "One abrupt interface between two stoichiometric slabs in vacuum, at 0 K, with the film strained to the substrate. Indices are on the axes of each space group's standard setting. Each crystal was relaxed beforehand in r²SCAN+rVV10 in VASP. The learned potential PET-MAD ranked its faces and endings, and with D3 chose the arrangement, and but for magnetic metals and some other magnets set the film's thinning and inner displacements and each slab's far face, which DFT holds as they are. r²SCAN+rVV10 in our DFT code (PAW, 480 eV, dipole correction) relaxed up to 6 Å on each side of the interface, and the same atoms of each slab alone, for up to three pairs of endings. The values are those of the pair with the highest work of separation less the cost of its two cuts, which is the potential's less what the bare slabs gain in DFT. Band edges are those of the unstrained bulk crystals in HSE06, plus any spin–orbit shift from r²SCAN in VASP, lined up by the atoms' potentials in each slab's middle, and followed to the interface along any field there.", "check_against_measurements": {"summary": "The barriers were compared with published measurements on 249 pairs, whatever face was measured and with a pair's two barriers related by its measured gap, and were 0.45 eV off for electrons and 0.53 for holes (root mean square), with the largest misses on wide gaps. Their differences between two substrates under one metal beat predicting none, though for electrons only narrowly without the gaps of over 5 eV, but those between two metals on one substrate didn't: they were 0.44 eV off against 0.38, though 70% of those measured at 0.2 eV or more had the right sign. The works were compared with those of 62 pairs, mostly from liquid drops on ceramics or glass and then raised by 28% (the median by which the solid metals' calculated surface energies exceed their liquids' measured surface tensions), and were 0.76 J/m² too high on average, most of all on nitrides, SiC and diamond, and their differences were worse than predicting none (1.04 against 0.54 J/m²). The dipole is unchecked. Where two metals' barriers were calculated to differ by 0.65 eV or more, the measured difference was typically a third of that, so a ranking of metals is the calculation's, and may not hold in real contacts. The 25 electron barriers that were calculated at 0.6 eV or less, with 1.5 eV or more for holes, were 0.5 eV too low on average. About a fifth of the library was added after this comparison: most of its magnets, ordered alloys and semimetals, every crystal of over 24 atoms, and those with Pr, Nd or a noble gas. Eleven electron barriers with those metals, seven of them Cr's, were then 0.77 eV off, or 0.43 without Cr on BN, which was 2.2 eV too low. Three more were stopped unfinished.", "properties": {"electron barrier": {"bar": "missed, with an error in a change of substrate of 0.63 eV, against a bar of 0.40 and 1.31 for predicting no change", "least_change_taken_as_resolved": "0.65 eV"}, "hole barrier": {"bar": "missed, with an error in a change of substrate of 0.80 eV, against a bar of 0.40 and 1.71 for predicting no change", "least_change_taken_as_resolved": "0.8 eV"}}, "failed": {"a barrier's change between two metals on one substrate": "an error of 0.44 eV, against a bar of 0.40 and 0.38 for predicting no change", "work of separation": "an error in a change of 1.04 J/m², against a bar of 0.45 and 0.54 for predicting no change"}}, "known_limit": "Against measurements of liquid metals on crystals with a gap, this method's works of separation did worse than predicting no change. They are those of ideal, clean faces, and can be many times the measured ones, above all on diamond, SiC and nitrides.", "warnings": ["Nothing tests how far the two crystals would react in time, or whether this interface could be grown. Other faces, endings or oxygen contents can give very different values."], "substrate": {"formula": "ZnSiN2", "space_group": "Pna2_1", "lattice_lengths_A": [5.229, 6.244, 5.019], "face": "(010)", "cells_in_the_ending": 1, "outer_planes_before_relaxing": "ZnSiN, N at 0.3 Å, ZnSiN at 1.7 Å, N at 1.9 Å", "on_the_relaxed_bare_face": "each element's outermost atom lies at a depth of 0.0 Å for N, 0.3 Å for Zn and 0.5 Å for Si", "hse06_gap_eV": 4.88, "r2scan_rvv10_gap_without_spin_orbit_coupling_eV": 3.86, "spin_orbit_coupling_included": true, "bare_ionisation_energy_eV": 7.24, "bare_electron_affinity_eV": 2.37}, "film": {"formula": "Fe2B", "space_group": "I4/mcm", "lattice_lengths_A": [5.081, 5.081, 4.226], "face": "(001)", "cells_in_the_ending": 1, "outer_planes_before_relaxing": "B₂, Fe₄ at 1.1 Å, B₂ at 2.1 Å", "on_the_relaxed_bare_face": "each element's outermost atom lies at a depth of 0.0 Å for B and 0.7 Å for Fe", "note": "The lattice lengths are the unstrained crystal's, and the bare levels the strained film's.", "bare_work_function_eV": 5.49}, "fit": "1 cell of Fe₂B(001) on 1 of ZnSiN₂(010), with [100] along [001], in 26.2 Å² and 84 atoms; the film is strained by +2.9% and −1.2% in the plane and −0.9% along its normal", "values": {"electron_barrier_eV": 1.83, "hole_barrier_eV": 3.05, "work_of_separation_J_per_m2": 3.17, "shortest_distance_across_A": 1.45, "interface_dipole_eV": 1.29}, "standard_errors": {}, "definitions": {"electron_barrier_eV": "The substrate's conduction edge less the Fermi level.", "hole_barrier_eV": "The Fermi level less the substrate's valence edge.", "work_of_separation_J_per_m2": "The energy to part the interface into two relaxed slabs, with the film still strained.", "shortest_distance_across_A": "The shortest distance between an atom of the substrate and one of the film.", "interface_dipole_eV": "How far joining raises the film's levels against the substrate's, from where a common vacuum level puts them."}, "search": ["the learned potential PET-MAD, with D3's dispersion, relaxed 64 placings of 6 pairs of endings, and has a work of separation of 3.79 J/m² for this one", "ZnSiN₂ ends, before relaxing and in one cell of its face, in ZnSiN, N at 0.3 Å, ZnSiN at 1.7 Å, N at 1.9 Å", "Fe₂B ends, before relaxing and in one cell of its face, in B₂, Fe₄ at 1.1 Å, B₂ at 2.1 Å", "the potential has no spin, and was given Cr in place of Fe", "in the search, ferromagnetic Fe₂B kept its bulk's structure throughout"], "other_endings": ["in the same DFT with ZnSiN₂ ending in another arrangement of the same planes and Fe₂B ending in Fe₄, B₂ at 1.1 Å, Fe₄ at 2.1 Å, which ranks 1.08 J/m² behind: electron barrier 2.04 eV, hole barrier 2.84 eV, dipole +0.26 eV and work of separation 2.76 J/m², with a bare ionisation energy of 7.28 eV for ZnSiN₂, a bare work function of 4.70 eV for Fe₂B and Fe–N nearest across (its joined cell's furthest atom, of Fe, moved 0.23 Å)", "in the same DFT with Fe₂B ending in Fe₄, B₂ at 1.1 Å, Fe₄ at 2.1 Å, which ranks 1.25 J/m² behind: electron barrier 2.01 eV, hole barrier 2.87 eV, dipole +0.33 eV and work of separation 2.68 J/m², with a bare work function of 4.70 eV for Fe₂B and Fe–N nearest across (its joined cell's furthest atom, of Zn, moved 0.27 Å)"], "bonding": "shortest distance across 1.45 Å (B–N, the film's atom first); contacts within 1.17 times their covalent radii and 0.7 Å of both atoms' shortest: B–N 7.6 per nm² at 1.45–1.55 Å, Fe–Si 7.6 per nm² at 2.38–2.45 Å, Fe–Zn 7.6 per nm² at 2.50–2.54 Å", "structure": {"cell_A": [[5.019, 0.0, 0.0], [0.0, 5.229, 0.0], [0.0, 0.0, 43.2]], "symbols": "N Zn Si N N Si Zn N N Zn Si N N Si Zn N N Zn Si N N Si Zn N N Zn Si N N Si Zn N N Zn Si N N Si Zn N N Zn Si N N Si Zn N Fe Fe Fe Fe B B Fe Fe Fe Fe B B Fe Fe Fe Fe B B Fe Fe Fe Fe B B Fe Fe Fe Fe B B Fe Fe Fe Fe B B", "substrate_atoms": 48, "positions_from_the_learned_potential_A": [[0.75, 2.89, 6.61], [4.91, 4.56, 6.92], [2.29, 3.15, 7.09], [3.0, 4.67, 6.99], [3.0, 2.05, 8.18], [2.5, 0.39, 8.35], [5.01, 2.13, 8.29], [0.76, 0.28, 8.52], [3.27, 4.96, 9.77], [2.51, 3.07, 9.96], [5.02, 4.85, 9.93], [0.47, 3.17, 10.08], [0.48, 0.56, 11.32], [5.02, 2.23, 11.48], [2.51, 0.44, 11.5], [3.28, 2.32, 11.65], [0.77, 2.91, 12.88], [0.0, 4.79, 13.04], [2.51, 2.99, 13.05], [2.99, 4.67, 13.21], [2.99, 2.05, 14.44], [2.51, 0.38, 14.61], [0.0, 2.18, 14.61], [0.77, 0.29, 14.77], [3.28, 4.94, 16.0], [2.51, 3.05, 16.16], [5.02, 4.85, 16.17], [0.48, 3.18, 16.34], [0.48, 0.56, 17.56], [5.02, 2.23, 17.73], [2.51, 0.44, 17.73], [3.28, 2.32, 17.89], [0.77, 2.91, 19.14], [0.0, 4.79, 19.27], [2.51, 2.99, 19.28], [2.99, 4.66, 19.45], [2.99, 2.04, 20.68], [2.51, 0.38, 20.83], [5.01, 2.17, 20.85], [0.78, 0.3, 21.03], [3.28, 4.91, 22.22], [2.49, 3.04, 22.35], [0.0, 4.83, 22.4], [0.47, 3.18, 22.59], [0.43, 0.57, 23.85], [0.01, 2.34, 24.06], [2.59, 0.27, 23.97], [3.22, 2.24, 24.07], [3.03, 0.81, 36.59], [1.35, 4.29, 36.59], [3.86, 3.43, 36.59], [0.52, 1.68, 36.59], [2.19, 2.55, 35.54], [4.7, 5.17, 35.54], [0.52, 3.43, 34.5], [3.86, 1.68, 34.5], [1.35, 0.81, 34.5], [3.03, 4.29, 34.5], [4.7, 5.17, 33.45], [2.19, 2.55, 33.45], [3.03, 0.81, 32.4], [1.35, 4.29, 32.4], [3.86, 3.43, 32.4], [0.52, 1.68, 32.4], [2.19, 2.55, 31.36], [4.7, 5.17, 31.36], [0.52, 3.43, 30.31], [3.86, 1.68, 30.31], [1.35, 0.81, 30.31], [3.03, 4.29, 30.31], [4.7, 5.17, 29.26], [2.19, 2.55, 29.26], [3.03, 0.81, 28.22], [1.35, 4.29, 28.22], [3.86, 3.43, 28.22], [0.52, 1.68, 28.22], [2.19, 2.55, 27.17], [4.7, 5.17, 27.17], [0.52, 3.43, 26.12], [3.86, 1.68, 26.12], [1.35, 0.81, 26.12], [3.03, 4.29, 26.12], [4.7, 5.17, 25.08], [2.19, 2.55, 25.08]], "relaxed_positions_A": [[0.75, 2.89, 6.61], [4.91, 4.56, 6.92], [2.29, 3.15, 7.09], [3.0, 4.67, 6.99], [3.0, 2.05, 8.18], [2.5, 0.39, 8.35], [5.01, 2.13, 8.29], [0.76, 0.28, 8.52], [3.27, 4.96, 9.77], [2.51, 3.07, 9.96], [5.02, 4.85, 9.93], [0.47, 3.17, 10.08], [0.48, 0.56, 11.32], [5.02, 2.23, 11.48], [2.51, 0.44, 11.5], [3.28, 2.32, 11.65], [0.77, 2.91, 12.88], [0.0, 4.79, 13.04], [2.51, 2.99, 13.05], [2.99, 4.67, 13.21], [2.99, 2.05, 14.44], [2.51, 0.38, 14.61], [0.0, 2.18, 14.61], [0.77, 0.29, 14.77], [3.28, 4.94, 16.0], [2.51, 3.05, 16.16], [5.02, 4.85, 16.17], [0.48, 3.18, 16.34], [0.48, 0.56, 17.56], [5.02, 2.23, 17.73], [2.51, 0.44, 17.73], [3.28, 2.32, 17.89], [0.77, 2.91, 19.13], [-0.0, 4.79, 19.28], [2.51, 2.99, 19.29], [2.98, 4.67, 19.45], [2.99, 2.05, 20.67], [2.51, 0.38, 20.85], [5.02, 2.19, 20.87], [0.77, 0.3, 21.01], [3.28, 4.92, 22.24], [2.5, 3.03, 22.38], [-0.0, 4.85, 22.39], [0.49, 3.2, 22.59], [0.47, 0.59, 23.79], [0.04, 2.36, 24.08], [2.59, 0.28, 24.04], [3.26, 2.28, 24.06], [3.35, 0.84, 36.66], [1.68, 4.32, 36.66], [4.19, 3.45, 36.66], [0.84, 1.7, 36.66], [2.52, 2.58, 35.61], [5.03, 5.19, 35.61], [0.84, 3.45, 34.56], [4.19, 1.7, 34.56], [1.68, 0.84, 34.56], [3.35, 4.32, 34.56], [5.03, 5.19, 33.52], [2.52, 2.58, 33.52], [3.35, 0.84, 32.47], [1.68, 4.32, 32.47], [4.19, 3.45, 32.47], [0.84, 1.7, 32.47], [2.52, 2.58, 31.42], [5.03, 5.19, 31.42], [0.84, 3.45, 30.38], [4.19, 1.7, 30.38], [1.68, 0.84, 30.38], [3.35, 4.32, 30.38], [5.03, 5.19, 29.32], [2.51, 2.58, 29.34], [3.32, 0.83, 28.3], [1.67, 4.29, 28.25], [4.18, 3.46, 28.25], [0.82, 1.73, 28.29], [2.5, 2.6, 27.17], [5.02, 5.18, 27.26], [0.85, 3.45, 26.03], [4.18, 1.65, 26.25], [1.68, 0.81, 26.3], [3.41, 4.33, 26.14], [5.1, 5.22, 25.16], [2.5, 2.67, 25.23]], "largest_force_eV_per_A": 0.062}, "run_times": ["structure search with the learned potential PET-MAD and D3 (84 atoms): 239 s on 16 vCPUs (AMD EPYC).", "r²SCAN+rVV10 potentials and edges of a bulk crystal in our DFT code (16 atoms): 5 s on 16 vCPUs (AMD EPYC).", "HSE06 band edges of a bulk crystal in our DFT code (16 atoms): 12 s on 16 vCPUs (Intel Xeon).", "r²SCAN+rVV10 relaxation of a slab in our DFT code, 8 runs (36 to 84 atoms): 29 to 2,365 s each on 16 vCPUs (AMD EPYC, Intel Xeon).", "r²SCAN+rVV10 single point of a slab in our DFT code, 7 runs (36 to 84 atoms): 33 to 1,168 s each on 16 vCPUs (AMD EPYC, Intel Xeon)."]}